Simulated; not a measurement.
{"material": "P6₃/mcm Zr₅Si₃(0001) on R-3m Bi₂Te₃(0001)", "family": "metals on semiconductors and insulators", "design": {"substrate": "Bi2Te3", "film": "Zr5Si3", "fit": 1}, "method": "One abrupt interface between two stoichiometric slabs in vacuum, at 0 K, with the film strained to the substrate. Indices are on the axes of each space group's standard setting. Each crystal was relaxed beforehand in r²SCAN+rVV10 in VASP. The learned potential PET-MAD ranked its faces and endings, and with D3 chose the arrangement, and but for magnetic metals and some other magnets set the film's thinning and inner displacements and each slab's far face, which DFT holds as they are. r²SCAN+rVV10 in our DFT code (PAW, 480 eV, dipole correction) relaxed up to 6 Å on each side of the interface, and the same atoms of each slab alone, for up to three pairs of endings. The values are those of the pair with the highest work of separation less the cost of its two cuts, which is the potential's less what the bare slabs gain in DFT. Band edges are those of the unstrained bulk crystals in HSE06, plus any spin–orbit shift, lined up by the atoms' potentials in each slab's middle, and followed to the interface along any field there. The spin–orbit shifts of Bi₂Te₃ are HSE06's own, on that build. They're how far the whole zone's edges move, against the mean potential, when the coupling is turned on.", "check_against_measurements": {"summary": "The barriers were compared with published measurements on 249 pairs, whatever face was measured and with a pair's two barriers related by its measured gap, and were 0.45 eV off for electrons and 0.53 for holes (root mean square), with the largest misses on wide gaps. Their differences between two substrates under one metal beat predicting none, though for electrons only narrowly without the gaps of over 5 eV, but those between two metals on one substrate didn't: they were 0.44 eV off against 0.38, though 70% of those measured at 0.2 eV or more had the right sign. The works were compared with those of 62 pairs, mostly from liquid drops on ceramics or glass and then raised by 28% (the median by which the solid metals' calculated surface energies exceed their liquids' measured surface tensions), and were 0.76 J/m² too high on average, most of all on nitrides, SiC and diamond, and their differences were worse than predicting none (1.04 against 0.54 J/m²). The dipole is unchecked. Where two metals' barriers were calculated to differ by 0.65 eV or more, the measured difference was typically a third of that, so a ranking of metals is the calculation's, and may not hold in real contacts. The 25 electron barriers that were calculated at 0.6 eV or less, with 1.5 eV or more for holes, were 0.5 eV too low on average. About a fifth of the library was added after this comparison: most of its magnets, ordered alloys and semimetals, every crystal of over 24 atoms, and those with Pr, Nd or a noble gas. Eleven electron barriers with those metals, seven of them Cr's, were then 0.77 eV off, or 0.43 without Cr on BN, which was 2.2 eV too low. Three more were stopped unfinished.", "properties": {"electron barrier": {"bar": "missed, with an error in a change of substrate of 0.63 eV, against a bar of 0.40 and 1.31 for predicting no change", "least_change_taken_as_resolved": "0.65 eV"}, "hole barrier": {"bar": "missed, with an error in a change of substrate of 0.80 eV, against a bar of 0.40 and 1.71 for predicting no change", "least_change_taken_as_resolved": "0.8 eV"}}, "failed": {"a barrier's change between two metals on one substrate": "an error of 0.44 eV, against a bar of 0.40 and 0.38 for predicting no change", "work of separation": "an error in a change of 1.04 J/m², against a bar of 0.45 and 0.54 for predicting no change"}}, "known_limit": "Against measurements of liquid metals on crystals with a gap, this method's works of separation did worse than predicting no change. They are those of ideal, clean faces, and can be many times the measured ones, above all on diamond, SiC and nitrides. Our DFT code often warns that a k-mesh, which is shifted off Γ, lacks the crystal's symmetry. For 107 bulk crystals with that warning, the HSE06 gaps were within 0.1 eV of VASP's. Its effect on the slabs is untested.", "warnings": ["Nothing tests how far the two crystals would react in time, or whether this interface could be grown. Other faces, endings or oxygen contents can give very different values."], "caution": "Some of these results are doubtful; see the notes after them.", "substrate": {"formula": "Bi2Te3", "space_group": "R-3m", "lattice_lengths_A": [4.393, 4.393, 31.582], "face": "(0001)", "cells_in_the_ending": 1, "outer_planes_before_relaxing": "Te, Bi at 1.7 Å", "on_the_relaxed_bare_face": "each element's outermost atom lies at a depth of 0.0 Å for Te and 1.7 Å for Bi", "hse06_gap_eV": 0.08, "r2scan_rvv10_gap_without_spin_orbit_coupling_eV": 0.72, "spin_orbit_coupling_included": true, "bare_ionisation_energy_eV": 5.3, "bare_electron_affinity_eV": 5.21}, "film": {"formula": "Zr5Si3", "space_group": "P6_3/mcm", "lattice_lengths_A": [7.985, 7.985, 5.552], "face": "(0001)", "cells_in_the_ending": 1, "outer_planes_before_relaxing": "Zr₂, Zr₃Si₃ at 1.4 Å, Zr₂ at 2.8 Å", "on_the_relaxed_bare_face": "each element's outermost atom lies at a depth of 0.0 Å for Zr and 1.3 Å for Si", "note": "The lattice lengths are the unstrained crystal's, and the bare levels the strained film's.", "bare_work_function_eV": 2.7}, "fit": "1 cell of Zr₅Si₃(0001) on 3 of Bi₂Te₃(0001), with [2-1-10] along [10-10], in 50.1 Å² and 85 atoms; the film is strained by −4.7% and −4.7% in the plane and +2.7% along its normal", "values": {"electron_barrier_eV": null, "hole_barrier_eV": null, "work_of_separation_J_per_m2": 1.98, "shortest_distance_across_A": 2.88, "interface_dipole_eV": null}, "standard_errors": {"electron_barrier_eV": null, "hole_barrier_eV": null, "interface_dipole_eV": null}, "definitions": {"electron_barrier_eV": "The substrate's conduction edge less the Fermi level.", "hole_barrier_eV": "The Fermi level less the substrate's valence edge.", "work_of_separation_J_per_m2": "The energy to part the interface into two relaxed slabs, with the film still strained.", "shortest_distance_across_A": "The shortest distance between an atom of the substrate and one of the film.", "interface_dipole_eV": "How far joining raises the film's levels against the substrate's, from where a common vacuum level puts them.", "standard_errors": "Rough allowances for tied endings, a field in a slab, charge in r²SCAN's bands or a semimetal's gap on the k-mesh. They aren't statistical, and leave out the method's own error."}, "search": ["the learned potential PET-MAD, with D3's dispersion, relaxed 48 placings of 3 pairs of endings, and has a work of separation of 2.20 J/m² for this one", "Bi₂Te₃ ends, before relaxing and in one cell of its face, in Te, Bi at 1.7 Å", "Zr₅Si₃ ends, before relaxing and in one cell of its face, in Zr₂, Zr₃Si₃ at 1.4 Å, Zr₂ at 2.8 Å"], "other_endings": null, "bonding": "shortest distance across 2.88 Å (Zr–Te, the film's atom first); contacts within 1.17 times their covalent radii and 0.7 Å of both atoms' shortest: Zr–Te 17.9 per nm² at 2.88–2.99 Å, Zr–Bi 4.0 per nm² at 3.08–3.09 Å", "structure": {"cell_A": [[0.0, 7.609, 0.0], [-6.59, -3.805, 0.0], [0.0, 0.0, 57.6]], "symbols": "Te Bi Te Bi Te Te Bi Te Bi Te Te Bi Te Bi Te Te Bi Te Bi Te Te Bi Te Bi Te Te Bi Te Bi Te Te Bi Te Bi Te Te Bi Te Bi Te Te Bi Te Bi Te Zr Zr Zr Si Si Si Zr Zr Zr Zr Zr Si Si Si Zr Zr Zr Zr Zr Si Si Si Zr Zr Zr Zr Zr Si Si Si Zr Zr Zr Zr Zr Si Si Si Zr Zr", "substrate_atoms": 45, "positions_from_the_learned_potential_A": [[-4.39, 0.0, 7.22], [-2.19, 1.27, 8.93], [-4.39, 2.54, 10.99], [-4.39, 0.0, 13.03], [-2.2, 1.27, 14.75], [-4.39, 2.54, 17.76], [-2.2, 3.8, 19.48], [-2.2, 1.27, 21.52], [-4.39, 2.54, 23.56], [-2.2, 3.8, 25.28], [-2.2, 1.27, 28.29], [-4.39, 2.54, 30.01], [-4.28, 0.07, 31.94], [-2.46, 1.39, 34.27], [-5.33, 3.35, 36.26], [-6.58, -3.8, 7.22], [-4.39, -2.53, 8.93], [-6.59, -1.26, 10.99], [-6.59, -3.8, 13.03], [-4.39, -2.54, 14.75], [-6.59, -1.27, 17.76], [-4.39, -0.0, 19.48], [-4.39, -2.54, 21.52], [-6.59, -1.27, 23.56], [-4.39, -0.0, 25.28], [-4.39, -2.54, 28.29], [-0.0, 2.54, 30.01], [-6.58, 3.63, 31.99], [-4.89, -2.24, 33.85], [-0.54, 2.75, 36.31], [-2.19, 3.81, 7.22], [-6.58, 1.27, 8.93], [-2.19, -1.26, 10.99], [-2.2, 3.8, 13.03], [-0.0, 5.07, 14.75], [-2.2, -1.27, 17.76], [-0.0, -0.0, 19.48], [-0.0, 5.07, 21.52], [-2.2, -1.27, 23.56], [-0.0, -0.0, 25.28], [-6.59, 1.27, 28.29], [-2.2, -1.27, 30.01], [-2.44, 3.97, 32.54], [-0.17, 5.13, 34.35], [-3.3, -0.93, 36.21], [-5.4, 3.68, 50.37], [-0.45, 2.71, 50.36], [-3.77, -1.09, 50.37], [-5.4, 0.93, 50.38], [-2.83, 4.09, 50.37], [-1.39, 0.28, 50.37], [-3.21, 1.77, 49.15], [-1.01, 5.57, 49.15], [-5.4, -0.14, 47.6], [-3.76, 4.62, 47.6], [-0.46, 0.81, 47.6], [-5.4, 2.58, 47.64], [-1.4, 3.26, 47.65], [-2.81, -0.55, 47.65], [-1.01, 5.57, 46.21], [-3.2, 1.76, 46.21], [-5.4, 3.68, 44.77], [-0.45, 2.71, 44.77], [-3.76, -1.1, 44.77], [-5.4, 0.95, 44.77], [-2.81, 4.07, 44.77], [-1.41, 0.26, 44.77], [-3.21, 1.76, 43.35], [-1.01, 5.57, 43.35], [-5.39, -0.15, 41.91], [-3.76, 4.63, 41.91], [-0.45, 0.81, 41.95], [-5.4, 2.57, 41.92], [-1.4, 3.26, 41.93], [-2.8, -0.54, 41.89], [-0.99, 5.56, 40.46], [-3.2, 1.78, 40.46], [-5.4, 3.72, 39.19], [-0.4, 2.69, 39.24], [-3.77, -1.1, 39.12], [-5.38, 1.0, 39.1], [-2.76, 4.06, 39.08], [-1.43, 0.25, 39.13], [-3.17, 1.79, 37.38], [-0.94, 5.51, 37.38]], "relaxed_positions_A": [[-4.39, 0.0, 7.22], [-2.19, 1.27, 8.93], [-4.39, 2.54, 10.99], [-4.39, 0.0, 13.03], [-2.2, 1.27, 14.75], [-4.39, 2.54, 17.76], [-2.2, 3.8, 19.48], [-2.2, 1.27, 21.52], [-4.39, 2.54, 23.56], [-2.2, 3.8, 25.28], [-2.2, 1.27, 28.29], [-4.39, 2.54, 30.01], [-4.28, 0.07, 31.94], [-2.42, 1.42, 34.34], [-5.28, 3.34, 36.25], [-6.58, -3.8, 7.22], [-4.39, -2.53, 8.93], [-6.59, -1.26, 10.99], [-6.59, -3.8, 13.03], [-4.39, -2.54, 14.75], [-6.59, -1.27, 17.76], [-4.39, 0.0, 19.48], [-4.39, -2.54, 21.52], [-6.59, -1.27, 23.56], [-4.39, 0.0, 25.28], [-4.39, -2.54, 28.29], [0.0, 2.54, 30.01], [-6.61, 3.65, 31.95], [-4.99, -2.21, 33.87], [-0.45, 2.74, 36.33], [-2.19, 3.81, 7.22], [-6.58, 1.27, 8.93], [-2.19, -1.26, 10.99], [-2.2, 3.8, 13.03], [0.0, 5.07, 14.75], [-2.2, -1.27, 17.76], [0.0, 0.0, 19.48], [0.0, 5.07, 21.52], [-2.2, -1.27, 23.56], [0.0, 0.0, 25.28], [-6.59, 1.27, 28.29], [-2.2, -1.27, 30.01], [-2.53, 3.99, 32.63], [-0.24, 5.13, 34.35], [-3.33, -0.95, 36.23], [-5.37, 3.7, 50.35], [-0.41, 2.72, 50.35], [-3.73, -1.08, 50.35], [-5.37, 0.94, 50.36], [-2.8, 4.1, 50.35], [-1.35, 0.29, 50.35], [-3.18, 1.78, 49.13], [-0.97, 5.58, 49.13], [-5.37, -0.13, 47.59], [-3.72, 4.63, 47.59], [-0.43, 0.82, 47.58], [-5.37, 2.59, 47.63], [-1.37, 3.27, 47.64], [-2.78, -0.53, 47.63], [-0.98, 5.58, 46.19], [-3.17, 1.78, 46.19], [-5.36, 3.69, 44.76], [-0.42, 2.72, 44.76], [-3.73, -1.08, 44.76], [-5.37, 0.97, 44.76], [-2.77, 4.08, 44.76], [-1.37, 0.28, 44.76], [-3.17, 1.78, 43.33], [-0.97, 5.58, 43.33], [-5.36, -0.13, 41.92], [-3.72, 4.63, 41.91], [-0.42, 0.82, 41.93], [-5.36, 2.58, 41.89], [-1.37, 3.27, 41.9], [-2.77, -0.53, 41.86], [-0.96, 5.57, 40.4], [-3.17, 1.78, 40.4], [-5.35, 3.7, 39.19], [-0.36, 2.7, 39.23], [-3.71, -1.09, 39.16], [-5.35, 0.97, 39.03], [-2.73, 4.07, 39.03], [-1.37, 0.27, 39.06], [-3.11, 1.8, 37.33], [-0.93, 5.52, 37.33]], "largest_force_eV_per_A": 0.039}, "notes_on_the_results": {"warnings": ["Spin–orbit coupling may close or invert Bi₂Te₃'s gap, so its edges may be out by a few tenths of an eV.", "The Fermi level has reached r²SCAN's own conduction band, whose carriers hold it back, so the barriers are less sure. The edges are read just behind the relaxed atoms.", "The joined cell has rearranged, moving an atom of Te in Bi₂Te₃ by 1.3 Å, and another search could end elsewhere.", "The comparison with measurements had no search of the whole zone, and took every spin–orbit shift from r²SCAN, so it doesn't test how the edges of Bi₂Te₃ are found here."], "why_null": "Values of electron_barrier_eV, hole_barrier_eV, interface_dipole_eV and other_endings that aren't known to be sound are left out."}, "run_times": ["structure search with the learned potential PET-MAD and D3 (85 atoms): 138 s on 16 vCPUs (Intel Xeon).", "r²SCAN+rVV10 potentials and edges of a bulk crystal in our DFT code (5 atoms): 7 s on 16 vCPUs (AMD EPYC).", "HSE06 band edges of a bulk crystal in our DFT code (5 atoms): 10 s on 16 vCPUs (AMD EPYC).", "r²SCAN+rVV10 relaxation of a slab in our DFT code, 7 runs (40 to 85 atoms): 37 to 527 s each on 16 vCPUs (AMD EPYC, Intel Xeon).", "r²SCAN+rVV10 single point of a slab in our DFT code, 7 runs (40 to 85 atoms): 42 to 389 s each on 16 vCPUs (AMD EPYC, Intel Xeon).", "HSE06 band edges of Bi₂Te₃, at listed points and over the zone, in our DFT code (5 atoms): 14 s on 16 vCPUs (AMD EPYC).", "HSE06 band edges of Bi₂Te₃ over the zone, without and with spin–orbit coupling, each started from r²SCAN, in our DFT code (5 atoms): 174 s on 16 vCPUs (Intel Xeon)."]}